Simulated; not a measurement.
{"series": "Rh clusters on α-cristobalite SiO₂(101) with 4.9 Si–CH₃ per nm²", "what_changes": "the number of atoms", "about": "These values are gathered from the members' own records, and the series may have further members that aren't given here. A pair of members is compared in the methods that have both. The methods disagree on it if two put it in opposite orders, each by more than any stated margin, and it's otherwise too close to tell if one is within that margin. Signs are counted likewise. A percentage is null where the mean size is within the margin. Agreement between methods doesn't show that they're right.", "quantities": [{"quantity": "heaped less flat, for the whole cluster (positive if flat is lower), in eV", "methods_and_checks": ["Slab DFT in our DFT code, on the lowest flat and heaped clusters that a search with learned potentials and DFT found. Each semilocal method relaxed those, and any hybrid's or VASP's values are single points. A positive binding is a gain. One that breaks or much stretches a bond of the slab counts as reacted, and is used only where no other was found, or where most clusters react. A cluster is heaped if an atom sits on top of others, or stands over 1.2 Å above one and clearly further from the slab, so an upright one counts. Any other is called flat, and can be tilted, puckered or even three-dimensional. Either may be a saddle. This method missed our own marks against measurements. In r²SCAN+rVV10, dimers' binding on metals had a median error of 47% (0.09 eV; always guessing the measured median gives 34%), too strong in 6 of 14, with the right sign in 10 of 11 changes over 0.1 eV. Lone atoms' binding, nearly all on metals, had a median error of 26% (0.53 eV; always guessing the measured median gives 15%), too strong in 21 of 26, with the right sign in 48 of 62 changes over 0.1 eV. Whether the flat cluster of six is the lower gave the observed wetting in 50 of 59 pairs, and wrongly said 'wets' in 9 and 'does not wet' in 0, while guessing that metals alone are wetted gets 50. No nitride, silica or passivated face was among these. The search can miss a form's lowest cluster, and the slab, its mesh or a sheet's cell can be too small. A search of twice the effort from another seed, on 25 random pairs whose surface mostly stays intact, ended over 0.1 eV lower for 8 of 129 structures and as much higher for 1 (by at most 1.2 eV, or 11% of that one's binding against free atoms). It found 6 forms that the first hadn't, and missed 3. With a denser mesh (and a metal one layer thicker) or a wider sheet, the binding per atom of 12 clusters of four against free atoms moved by at most 0.09 eV (2%). Heaped less flat moved by at most 0.11 eV (10% of its mean size), but for one case whose new search missed the lowest heap, by 2.0 eV."], "members": [{"member": "2 atoms", "note": "A reacted structure lies 1.9 eV lower in r²SCAN+rVV10. Its own record lists doubts.", "r²SCAN+rVV10": 0.45, "PBEsol": 1.03, "rev-vdW-DF2": 0.34, "HSE06+D3(BJ)": 0.39}, {"member": "3 atoms", "note": "A reacted structure lies 1.0 eV lower in r²SCAN+rVV10. Its own record lists doubts.", "r²SCAN+rVV10": -0.45, "PBEsol": -0.39, "rev-vdW-DF2": -0.53}], "agreement": {"margin": 0.05, "all methods": {"on_each_member's_sign": {"agree": 2, "disagree": 0}, "on_each_pair's_order": {"agree": 1, "disagree": 0}}, "PBEsol against r²SCAN+rVV10": {"on_each_member's_sign": {"agree": 2, "disagree": 0}, "on_each_pair's_order": {"agree": 1, "disagree": 0}, "mean_difference": 0.32, "mean_absolute_difference_as_percent_of_the_mean_size": 71.1, "mean_absolute_difference_in_changes_between_members_as_percent_of_their_mean_size": 57.8}, "rev-vdW-DF2 against r²SCAN+rVV10": {"on_each_member's_sign": {"agree": 2, "disagree": 0}, "on_each_pair's_order": {"agree": 1, "disagree": 0}, "mean_difference": -0.095, "mean_absolute_difference_as_percent_of_the_mean_size": 21.1, "mean_absolute_difference_in_changes_between_members_as_percent_of_their_mean_size": 3.3}}}, {"quantity": "binding of the last atom, against a lone adatom, in eV", "methods_and_checks": ["Slab DFT in our DFT code, on the lowest flat and heaped clusters that a search with learned potentials and DFT found. Each semilocal method relaxed those, and any hybrid's or VASP's values are single points. A positive binding is a gain. One that breaks or much stretches a bond of the slab counts as reacted, and is used only where no other was found, or where most clusters react. A cluster is heaped if an atom sits on top of others, or stands over 1.2 Å above one and clearly further from the slab, so an upright one counts. Any other is called flat, and can be tilted, puckered or even three-dimensional. Either may be a saddle. This method missed our own marks against measurements. In r²SCAN+rVV10, dimers' binding on metals had a median error of 47% (0.09 eV; always guessing the measured median gives 34%), too strong in 6 of 14, with the right sign in 10 of 11 changes over 0.1 eV. Lone atoms' binding, nearly all on metals, had a median error of 26% (0.53 eV; always guessing the measured median gives 15%), too strong in 21 of 26, with the right sign in 48 of 62 changes over 0.1 eV. Whether the flat cluster of six is the lower gave the observed wetting in 50 of 59 pairs, and wrongly said 'wets' in 9 and 'does not wet' in 0, while guessing that metals alone are wetted gets 50. No nitride, silica or passivated face was among these. The search can miss a form's lowest cluster, and the slab, its mesh or a sheet's cell can be too small. A search of twice the effort from another seed, on 25 random pairs whose surface mostly stays intact, ended over 0.1 eV lower for 8 of 129 structures and as much higher for 1 (by at most 1.2 eV, or 11% of that one's binding against free atoms). It found 6 forms that the first hadn't, and missed 3. With a denser mesh (and a metal one layer thicker) or a wider sheet, the binding per atom of 12 clusters of four against free atoms moved by at most 0.09 eV (2%). Heaped less flat moved by at most 0.11 eV (10% of its mean size), but for one case whose new search missed the lowest heap, by 2.0 eV."], "members": [{"member": "2 atoms", "note": "A reacted structure lies 1.9 eV lower in r²SCAN+rVV10. Its own record lists doubts.", "r²SCAN+rVV10": 0.71, "PBEsol": 0.57, "rev-vdW-DF2": 0.89, "HSE06+D3(BJ)": 0.47}, {"member": "3 atoms", "note": "A reacted structure lies 1.0 eV lower in r²SCAN+rVV10. Its own record lists doubts.", "r²SCAN+rVV10": 1.63, "PBEsol": 1.28, "rev-vdW-DF2": 2.02}, {"member": "4 atoms", "note": "A reacted structure lies 0.4 eV lower in r²SCAN+rVV10. Its own record lists doubts.", "r²SCAN+rVV10": 2.63, "PBEsol": 2.94, "rev-vdW-DF2": 2.99}, {"member": "5 atoms", "note": "A reacted structure lies 0.5 eV lower in r²SCAN+rVV10. Its own record lists doubts.", "r²SCAN+rVV10": 2.06, "PBEsol": 1.7, "rev-vdW-DF2": 2.15}, {"member": "6 atoms", "note": "A reacted structure lies 0.3 eV lower in r²SCAN+rVV10. Its own record lists doubts.", "r²SCAN+rVV10": 2.34, "PBEsol": 2.13, "rev-vdW-DF2": 2.38}], "agreement": {"margin": 0.05, "all methods": {"on_each_member's_sign": {"agree": 5, "disagree": 0}, "on_each_pair's_order": {"agree": 10, "disagree": 0}}, "PBEsol against r²SCAN+rVV10": {"on_each_member's_sign": {"agree": 5, "disagree": 0}, "on_each_pair's_order": {"agree": 10, "disagree": 0}, "mean_difference": -0.15, "mean_absolute_difference_as_percent_of_the_mean_size": 14.6, "mean_absolute_difference_in_changes_between_members_as_percent_of_their_mean_size": 34.1}, "rev-vdW-DF2 against r²SCAN+rVV10": {"on_each_member's_sign": {"agree": 5, "disagree": 0}, "on_each_pair's_order": {"agree": 10, "disagree": 0}, "mean_difference": 0.212, "mean_absolute_difference_as_percent_of_the_mean_size": 11.3, "mean_absolute_difference_in_changes_between_members_as_percent_of_their_mean_size": 21.3}}}, {"quantity": "energy per atom over the bulk metal, in eV", "methods_and_checks": ["Slab DFT in our DFT code, on the lowest flat and heaped clusters that a search with learned potentials and DFT found. Each semilocal method relaxed those, and any hybrid's or VASP's values are single points. A positive binding is a gain. One that breaks or much stretches a bond of the slab counts as reacted, and is used only where no other was found, or where most clusters react. A cluster is heaped if an atom sits on top of others, or stands over 1.2 Å above one and clearly further from the slab, so an upright one counts. Any other is called flat, and can be tilted, puckered or even three-dimensional. Either may be a saddle. This method missed our own marks against measurements. In r²SCAN+rVV10, dimers' binding on metals had a median error of 47% (0.09 eV; always guessing the measured median gives 34%), too strong in 6 of 14, with the right sign in 10 of 11 changes over 0.1 eV. Lone atoms' binding, nearly all on metals, had a median error of 26% (0.53 eV; always guessing the measured median gives 15%), too strong in 21 of 26, with the right sign in 48 of 62 changes over 0.1 eV. Whether the flat cluster of six is the lower gave the observed wetting in 50 of 59 pairs, and wrongly said 'wets' in 9 and 'does not wet' in 0, while guessing that metals alone are wetted gets 50. No nitride, silica or passivated face was among these. The search can miss a form's lowest cluster, and the slab, its mesh or a sheet's cell can be too small. A search of twice the effort from another seed, on 25 random pairs whose surface mostly stays intact, ended over 0.1 eV lower for 8 of 129 structures and as much higher for 1 (by at most 1.2 eV, or 11% of that one's binding against free atoms). It found 6 forms that the first hadn't, and missed 3. With a denser mesh (and a metal one layer thicker) or a wider sheet, the binding per atom of 12 clusters of four against free atoms moved by at most 0.09 eV (2%). Heaped less flat moved by at most 0.11 eV (10% of its mean size), but for one case whose new search missed the lowest heap, by 2.0 eV."], "members": [{"member": "2 atoms", "note": "A reacted structure lies 1.9 eV lower in r²SCAN+rVV10. Its own record lists doubts.", "r²SCAN+rVV10": 3.88, "PBEsol": 3.94, "rev-vdW-DF2": 3.96}, {"member": "3 atoms", "note": "A reacted structure lies 1.0 eV lower in r²SCAN+rVV10. Its own record lists doubts.", "r²SCAN+rVV10": 3.45, "PBEsol": 3.6, "rev-vdW-DF2": 3.43}, {"member": "4 atoms", "note": "A reacted structure lies 0.4 eV lower in r²SCAN+rVV10. Its own record lists doubts.", "r²SCAN+rVV10": 2.99, "PBEsol": 3.02, "rev-vdW-DF2": 2.93}, {"member": "5 atoms", "note": "A reacted structure lies 0.5 eV lower in r²SCAN+rVV10. Its own record lists doubts.", "r²SCAN+rVV10": 2.83, "PBEsol": 2.92, "rev-vdW-DF2": 2.79}, {"member": "6 atoms", "note": "A reacted structure lies 0.3 eV lower in r²SCAN+rVV10. Its own record lists doubts.", "r²SCAN+rVV10": 2.67, "PBEsol": 2.78, "rev-vdW-DF2": 2.66}], "agreement": {"margin": 0.04, "all methods": {"on_each_member's_sign": {"agree": 5, "disagree": 0}, "on_each_pair's_order": {"agree": 10, "disagree": 0}}, "PBEsol against r²SCAN+rVV10": {"on_each_member's_sign": {"agree": 5, "disagree": 0}, "on_each_pair's_order": {"agree": 10, "disagree": 0}, "mean_difference": 0.088, "mean_absolute_difference_as_percent_of_the_mean_size": 2.8, "mean_absolute_difference_in_changes_between_members_as_percent_of_their_mean_size": 9.5}, "rev-vdW-DF2 against r²SCAN+rVV10": {"on_each_member's_sign": {"agree": 5, "disagree": 0}, "on_each_pair's_order": {"agree": 10, "disagree": 0}, "mean_difference": -0.01, "mean_absolute_difference_as_percent_of_the_mean_size": 1.3, "mean_absolute_difference_in_changes_between_members_as_percent_of_their_mean_size": 10.2}}}]}